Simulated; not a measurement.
{"reaction": "Fe(CO)4 + H2 → FeH2(CO)4", "what": "Oxidative addition in the gas: the metal inserts into the H–H bond of H2.", "about": "One reaction of two uncharged molecules in the gas. The first is a precursor for atomic layer or chemical vapour deposition, a fragment of one or the product of its earlier exchanges, and the other a co-reactant, etchant, by-product or radical that it may meet. Such reactions run where doses overlap, and are only analogues of those on a surface. The reaction was listed by rule, so the same pair may react faster in another way, and its molecules may never have been made. Each is taken as a monomer, though some, such as BH3 and many of Al's, dimerise. Formulas show which atoms are joined, and no multiple bonds.", "method": {"program": "PySCF 2.15.1, in Gaussian basis sets with density fitting. Elements beyond Kr have scalar-relativistic core potentials, and lighter ones no relativity.", "search": "The learned potential OrbMol-v2 searched each molecule's shapes, conformers and spins. It sought the path from random guesses with the bonds half made, and by drawing the free molecules together, and followed each saddle down on both sides. Isomers of one complex are taken to interconvert freely.", "structures": "The lowest few forms of each molecule and the lowest path's saddles were relaxed in ωB97X-D3(BJ), in def2-TZVP with def2-SVP on C and H. So were that path's intermediates, and the reactants' complex and the deepest one where the potential binds them by over 34 kJ/mol, in one whole spin. That functional also gave the harmonic vibrations (by finite differences), the dipoles, the Mayer bond orders and the Hirshfeld charges, whose free atoms are spherical, spin-restricted Hartree–Fock ones.", "energies": "Single points on those structures in def2-TZVPD, with no counterpoise correction. ωB97M-V is the main method, and each molecule has the spin that is lowest in it. Open shells are unrestricted, and so is a singlet saddle, pair's complex or molecule with a partly filled d shell, where ωB97X-D3(BJ) finds that lower. Those states were tested for stability only in that functional, from which the others start. The d⁰ molecules of Cr, Ru and Os were tested too, unless a doubt says otherwise, but are taken as open shells only where all four functionals prefer that by 8 kJ/mol or more, since exact exchange favours it. Other singlet molecules are restricted and untested. r²SCAN has no exact exchange, and usually puts barriers too low. Spin–orbit coupling is left out, but for the levels of free O, OH and halogen atoms, which are from separate first-order PBE0 runs in our DFT code.", "CCSD(T)": "On restricted Hartree–Fock orbitals with a frozen core, in def2-TZVPP, plus MP2's change on going to def2-QZVPP. It isn't extrapolated to a complete basis. Transition metals' outer s and p shells, and the d shells of Ga to Br and In to I, are correlated in these valence bases with no counterpoise correction, which overbinds their saddles and complexes (by up to 26 kJ/mol, or 39%, in a few tests in MP2).", "thermal_terms": "Ideal gases at 1 bar, of rigid rotors with unscaled harmonic vibrations, each in one conformer. The entropy of modes under about 100 cm⁻¹ is damped by Grimme's formula. All the methods share these terms.", "rates": "Transition-state theory from the free reactants over each saddle, with Eckart's tunnelling. That is in series with their meeting, as hard spheres 5 Å across, and with the products' parting, by detailed balance with such a meeting (or for a single product, with its falling apart at kT/h). They're forward rates, in the limit of high pressure, with any complex in a steady state. An error of 10 kJ/mol changes one eightfold at 300 °C. The shared entropies' error can be tenfold too, and isn't in the spread."}, "known_errors": ["Against measurements on small molecules, ωB97M-V missed three of our five marks. Its reaction enthalpies are off by 7 kJ/mol on average (8%) in 27 cases with no transition metal, which passed, and by 20 (24%) in 14 with one, which missed. Its 16 rates of abstraction are off threefold on average, which passed. Its 12 other rates are off twentyfold, and their changes between like cases by 106%, which missed. The worst are its only two of transition metals: Ti(NMe2)4 with NH3 is ten million times too slow, for no known reason, and Fe(CO)4 with H2, which changes spin, 20,000 times too fast. Its 20 activation energies are off by 7 kJ/mol (42%), which missed. In that order CCSD(T), which lacks that Ti case, is off by 6%, 16%, elevenfold, eightfold and 21%. Four more cases have no calculated rate. Nearly all the rates are of silanes and germanes, and none is of Mo, W, Ru, Rh or Ir, nor of an exchange between centres, a silylation, an addition to an oxo or a transfer of O.", "In 47 random cases with a rate, most of them small, a separate search from other random starts gave one over ten times higher in 1 (2%), by 300,000 times, and over ten times lower in 2.", "DFT refines only the potential's lowest saddle for a stage, unless that fails. "], "molecules": {"Fe(CO)4": {"spin": "triplet", "charges_e": ["Fe -0.01"], "dipole_D": 1.17, "symmetry_number": 2}, "H2": {"spin": "singlet", "reacting_bonds": ["H–H 0.76 Å, order 1.00"], "dipole_D": 0.0, "symmetry_number": 2}, "FeH2(CO)4": {"spin": "singlet", "reacting_bonds": ["Fe–H 1.51 Å, order 0.72"], "charges_e": ["Fe -0.08"], "dipole_D": 0.67, "symmetry_number": 2}}, "the_parted_bond_in_the_product": "H–H 2.02 Å, order 0.02", "reaction_enthalpy_at_298_K_kJ_mol": {"ωB97M-V": -89.1, "PW6B95-D3(BJ)": -69.3, "PBE0-D3(BJ)": -79.6, "r²SCAN-D4": -95.2, "CCSD(T)": -113.8, "range": "44.5 kJ/mol, 50% of their mean size", "signs": "agree"}, "of_which_zero_point_kJ_mol": 21.9, "reaction_entropy_at_298_K_J_mol_K": -147.1, "ωB97M-V_reaction_free_energy_at_1_bar_kJ_mol": {"100 °C": -34.3, "200 °C": -19.5, "300 °C": -4.5, "400 °C": 10.6}, "paths": [{"whole_spin": "singlet", "tries": 192, "path": "The lowest found. A lower one may exist.", "stages": [{"no_barrier": "On the potential the free reactants can fall together into an intermediate with both the old and the new bonds with no barrier. ωB97X-D3(BJ) single points at 23 places on that approach, from +61 to -45 kJ/mol over those molecules in their lowest spins, show none over 4 kJ/mol, though one between two of them wouldn't show, and that functional and basis tend to bind more than ωB97M-V does."}, {"saddle_between": "an intermediate with both the old and the new bonds and the product, by descents in DFT", "imaginary_mode_cm-1": "439i", "enthalpy_over_the_free_reactants_at_298_K_kJ_mol": {"ωB97M-V": -57.6, "PW6B95-D3(BJ)": -42.0, "PBE0-D3(BJ)": -54.0, "r²SCAN-D4": -71.3, "CCSD(T)": -87.8, "range": "45.8 kJ/mol, 73% of their mean size", "signs": "agree"}, "of_which_zero_point_kJ_mol": 16.9, "entropy_at_298_K_J_mol_K": -147.7, "parting": ["H–H 1.07 Å, order 0.37"], "forming": ["Fe–H 1.54 Å, order 0.52", "Fe–H 1.54 Å, order 0.52"], "charge_on_the_first_reactants_atoms_e": 0.0, "structure_Å": "Fe 0.00 0.00 0.00; C -1.71 -0.41 -0.42; O -2.79 -0.66 -0.69; C -0.50 1.45 0.98; O -0.79 2.38 1.57; C 0.66 -1.27 -1.13; O 1.09 -2.03 -1.85; C 0.58 -0.89 1.47; O 0.96 -1.44 2.39; H 0.40 1.01 -1.08; H 1.22 0.84 -0.42"}]}, {"whole_spin": "triplet", "tries": 240, "path": "The lowest found, which DFT didn't confirm whole, so it has no rate. A lower one may exist.", "another_search": "Those tries were in two searches, of which the other found no path.", "stages": [{"no_saddle_in_DFT": "The potential has one between the reactants' complex and the product. DFT converged one from it, but its descents didn't reach those minima.", "electronic_energy_of_the_potentials_saddle_over_the_free_reactants_kJ_mol": {"ωB97M-V": 161.8, "PW6B95-D3(BJ)": 169.4, "PBE0-D3(BJ)": 162.8, "r²SCAN-D4": 160.4, "range": "9.0 kJ/mol, 6% of their mean size", "signs": "agree"}}]}], "rates": {"whole_spin": "singlet", "°C": [100, 200, 300, 400], "log10_rate_constant_cm3_per_molecule_and_s": {"ωB97M-V": [-8.8, -8.8, -8.9, -9.3], "PW6B95-D3(BJ)": [-8.9, -9.4, -10.0, -10.4], "PBE0-D3(BJ)": [-8.8, -8.8, -9.1, -9.6], "r²SCAN-D4": [-8.8, -8.8, -8.7, -8.8], "CCSD(T)": [-8.8, -8.8, -8.7, -8.7], "range": [0.1, 0.6, 1.3, 1.7]}, "ωB97M-V_log10_chance_per_collision": [0.0, 0.0, -0.2, -0.7], "ωB97M-V_limited_at_300_°C_by": "the reactants' meeting, so this is only a ceiling, and the need to line up can make the real rate far lower", "ωB97M-V_tunnelling_factor_at_the_highest_saddle": [1.0, 1.0, 1.0, 1.0]}, "doubts": ["A single product has to lose its energy in collisions, so at a reactor's low pressure the rate can be far lower, or the product may fall apart in another way.", "Some of these results are doubtful; see the notes after them."], "notes_on_the_results": {"doubts": ["CCSD(T) is unsure for FeH2(CO)4, whose T1 diagnostic is 0.052.", "The rate is the singlet path's, which the reactants in their lowest spins can reach only by a change of spin. That crossing wasn't calculated, and can make it far slower.", "Its highest saddle lies below the free reactants in electronic energy, where transition-state theory overstates the rate."]}, "run_times": ["search over shapes, conformers and spins, with the learned potential OrbMol-v2, 3 runs (2 to 11 atoms): 12 to 42 s each on 4 vCPUs (Intel Xeon).", "ωB97X-D3(BJ) relaxations and vibrations, and single points in four functionals, in PySCF, 2 runs (9 to 11 atoms): 947 to 1,819 s each on 8 vCPUs (AMD EPYC).", "ωB97X-D3(BJ) relaxations and vibrations, and single points in four functionals, in PySCF (2 atoms): 8 s on 4 vCPUs (AMD EPYC).", "search for a reaction's path, with the learned potential OrbMol-v2, 4 runs (11 atoms): 134 to 491 s each on 16 vCPUs (AMD EPYC, Intel Xeon).", "ωB97X-D3(BJ) single points along a path, in PySCF (11 atoms): 1,137 s on 8 vCPUs (AMD EPYC).", "ωB97X-D3(BJ) saddle search and vibrations, and single points in four functionals, in PySCF, 2 runs (11 atoms): 2,302 to 5,554 s each on 8 vCPUs (AMD EPYC, Intel Xeon).", "CCSD(T) in a triple-zeta basis, and MP2 in that and a quadruple-zeta one, in PySCF, 2 runs (11 atoms): 2,613 to 4,343 s each on 16 vCPUs (AMD EPYC, Intel Xeon).", "CCSD(T) in a triple-zeta basis, and MP2 in that and a quadruple-zeta one, in PySCF (9 atoms): 9,798 s on 32 vCPUs (AMD EPYC).", "CCSD(T) in a triple-zeta basis, and MP2 in that and a quadruple-zeta one, in PySCF (2 atoms): 4 s on 4 vCPUs (AMD EPYC)."]}